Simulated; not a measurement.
{"series": "Paramagnetic defects on a site of C in 3C-SiC, at the charge +2", "what_changes": "what is there (a small v is a vacancy)", "about": "These values are gathered from the members' own records, and the series may have further members that aren't given here. A pair of members is compared in the methods that have both. The methods disagree on it if two put it in opposite orders, each by more than any stated margin, and it's otherwise too close to tell if one is within that margin. Signs are counted likewise. A percentage is null where the mean size is within the margin. Agreement between methods doesn't show that they're right.", "quantities": [{"quantity": "the principal hyperfine coupling of ¹³C, for the shell and along the axis where it's largest in HSE06, in MHz", "methods_and_checks": ["These are calculated by DFT in VASP, in HSE06, a dielectric-dependent PBE0, r²SCAN and PBEsol, all at HSE06's static structure, with no spin–orbit coupling. Even in the hybrids, a small isotropic part can be off by tens of per cent or more for that reason, as each record's tests on radicals show. Each cell has one k-point. For the same spin density a coupling goes as 1/S. Against measured couplings, HSE06's median error in size was 7% for nuclei other than transition-metal guests' own, which passed our check, and 39% for those, which missed it: d³ and d⁵ ions were too small, and the d⁷ and d⁸ ions of Co, Ni and Cu too large."], "members": [{"member": "Cl_C, S = 1/2", "note": "its own record has a further note; its spin is spread widely", "HSE06": 18.4}, {"member": "F_C, S = 1/2", "note": "its own record has a further note; its spin is spread widely", "HSE06": 16.8}]}, {"quantity": "the principal hyperfine coupling of ²⁹Si, for the shell and along the axis where it's largest in HSE06, in MHz", "methods_and_checks": ["These are calculated by DFT in VASP, in HSE06, a dielectric-dependent PBE0, r²SCAN and PBEsol, all at HSE06's static structure, with no spin–orbit coupling. Even in the hybrids, a small isotropic part can be off by tens of per cent or more for that reason, as each record's tests on radicals show. Each cell has one k-point. For the same spin density a coupling goes as 1/S. Against measured couplings, HSE06's median error in size was 7% for nuclei other than transition-metal guests' own, which passed our check, and 39% for those, which missed it: d³ and d⁵ ions were too small, and the d⁷ and d⁸ ions of Co, Ni and Cu too large."], "members": [{"member": "Cl_C, S = 1/2", "note": "its own record has a further note; its spin is spread widely", "HSE06": -27.7}, {"member": "F_C, S = 1/2", "note": "its own record has a further note; its spin is spread widely", "HSE06": -53.8}]}]}